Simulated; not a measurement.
{"series": "Thermal ALD from Co(acac)2 and SiCl4 and then H2", "what_changes": "the film or its face", "about": "These values are gathered from the members' own records, and the series may have further members that aren't given here. A pair of members is compared in the methods that have both. The methods disagree on it if two put it in opposite orders, each by more than any stated margin, and it's otherwise too close to tell if one is within that margin. Signs are counted likewise. A percentage is null where the mean size is within the margin. Agreement between methods doesn't show that they're right.", "quantities": [{"quantity": "the lowest temperature at which the precursor by itself goes on depositing its metal, or a carbide, nitride, oxide or phosphide of it, in K", "methods_and_checks": ["Our own mean-field simulations of thermal ALD on one face of the film, every 25 °C from 50 to 650 °C, with rate constants from plane-wave DFT: rev-vdW-DF2's structures and vibrations, and each functional's single points. Doses are 10 Pa of the precursor for 2 s and 100 Pa of each co-reactant for 10 s. optB88-vdW is close kin to rev-vdW-DF2, and RPBE has no dispersion, which can give a molecule a false barrier to landing. The model has only the film's own surface and buries free carbon only where a quantity says so, so it can miss the decomposition that ends a real window. It assumes that by-products never return, so that an uphill cycle can run, that a dose of Si or B limits itself, and that just one layer of a compound film can react in a cycle, and mixes freely. It also assumes that H and a co-reactant's own species don't crowd the precursor's, though in DFT's layers they do. Many windows rest on that, so a note gives rev-vdW-DF2's value with shared crowding where it differs. Each cycle has its own list of steps, whose choice can change a carbon-bearing precursor's growth hundreds of times, and decide whether there is any. A full layer can jam, since a step's products need their whole size in it, which can give a false lack of growth. Growth can be very sensitive to those sizes: making one residue 7% smaller cut one cycle's a hundredfold, and giving fragments that differ only in H their own sizes, in place of one, moved some onsets by over 200 K, in several functionals alike. Growth counts as the film's where it's near its composition, the precursor doesn't go on depositing with its residues, and no one foreign solid stays favoured, with over one atom a nm² of its foreign elements on the face, through all the doses (in unlimited growth, the precursor's) of the last cycle, or of most of the last ones where they swing. One usually is after some dose, so a real film may be impure. Growth doesn't count as self-limited where a longer dose of the precursor, or of a co-reactant with Al or Zn, was found to raise the deposit steeply, to several layers. All four functionals put every checked deposition from a halide, a carbonyl or RuO4 too far uphill, by about half of its enthalpy's mean size, so a lack of growth, or etching, may be false even where they agree. This model missed our pass mark against published processes (70% of each outcome right, and temperatures within 50 K, better than guessing their median and 75% in order). So did an earlier version, whose cases guided its changes. It ran at its own doses, on flat faces, and is fitted to no case, but wasn't built blind to any. Growth counted, self-limited or not, at any temperature that the paper tried, unless one foreign solid stayed favoured. The figures are rev-vdW-DF2's. Its new cases are too few for a pass. Of 6 processes that grew the metal, it grew it in 3, but all of those are just old cases with one more dose. In 6 that grew an oxide or a nitride, it grew no metal, but nothing else either. For 7 precursors, its temperatures of decomposition were a mean 219 K from the published ones (42% of the absolute temperature; +162 K with its sign), or 120 K (23%; +40 K) if their carbon can become graphite, against 85 K for guessing their median. Many of the published ones are only upper bounds, and one is disputed. On the old cases, which are no test of the changes, it grew the metal in 19 of the 24 that did (RPBE in 4, and rev-vdW-DF2 in 2 if every adsorbate crowds every other), and wrongly in 3 of the 11 that didn't. It was off by 78 K (16%; +58 K) in 18 lowest reported temperatures of growth, against 47 K for guessing, and by 267 K (50%; +255 K) in 8 of decomposition, or 126 K (24%; +37 K) with graphite, against 86 K. Temperatures outside 50 to 650 °C count as those ends, and without graphite 9 of the 15 precursors didn't decompose below 650 °C. Most of the processes that grew the metal burn the ligands of Ru, Rh or Ir, and none confirms the model's growth from a chloride, or of a silicide or an aluminide. The model also missed our pass mark on published processes for Co, Cu, Ni, Pt, W and four nitrides, with no silicide or aluminide among them. They were listed beforehand, but the model was then changed after runs on closely related cycles, and a few weren't calculated. In rev-vdW-DF2 it grew the metal in 13 of 15 that did (7 if every adsorbate crowds every other, and 4 in RPBE), though two of those were only a Cu precursor's own decomposition. The count stayed at 13 until more of nitrogen's steps were added, which made it 14, but that came after these results had been seen, so the gain is no test. It grew the metal in just 2 of 12 more that had been set aside as poorer tests. It grew a conducting nitride in 2 of 10 that did, and only from 450 °C. Of 28 that gave an oxide, another nitride or nothing, it wrongly grew the conductor in 11 (4 with that crowding), and nothing in 14. With O₂ or O₃ as the only co-reactant, all 12 processes of Co, Cu, Ni and W really gave oxides, but it gave the metal in 7. It was off by a mean 122 K (23% of the absolute temperature; +89 K with its sign) in 11 lowest reported temperatures of growth, most of all on the nitrides, against 79 K for guessing their median. In 11 temperatures of decomposition, many only bounds and none on Cu or Ni, it was off by 264 K (51%; +264 K), or 135 K (26%; +84 K) with graphite, against 66 K. Those figures count as 650 °C the 2 that didn't grow below that, and the 7 that didn't decompose (1 with graphite)."], "members": [{"member": "CoSi(100)", "note": "No temperature can be given in r²SCAN+rVV10, optB88-vdW and RPBE. With shared crowding, 648 K. Any metal from the precursor by itself grows at this compound face's rates, though it would soon cover the face, so such growth may be false. The precursor's carbon has no sink in the model's main runs, so any that stays shuts the face, and limits the growth by assumption. A lack of deposition by the precursor alone, or a window's upper end, is therefore no sign that it's stable. In the other limit, if its carbon can also become graphite with no barrier, which may be too easy, the precursor alone still stops up to 650 °C in rev-vdW-DF2. Other residues, or fragments that don't reach bare C, can still shut the face, so that is no sign of stability either. Each functional takes free Co(acac)2 at its own lowest spin, with 1 unpaired electron in rev-vdW-DF2, but 3 in r²SCAN+rVV10. On the face they all began from rev-vdW-DF2's spin, so one that favours another may bind it too weakly, by up to several tenths of an eV.", "rev-vdW-DF2": 773.0}, {"member": "CoSi₂(110)", "note": "No temperature can be given in rev-vdW-DF2, r²SCAN+rVV10, optB88-vdW and RPBE. The precursor's carbon has no sink in the model's main runs, so any that stays shuts the face, and limits the growth by assumption. A lack of deposition by the precursor alone, or a window's upper end, is therefore no sign that it's stable. In the other limit, if its carbon can also become graphite with no barrier, which may be too easy, the precursor alone still stops up to 650 °C in rev-vdW-DF2. Other residues, or fragments that don't reach bare C, can still shut the face, so that is no sign of stability either. Each functional takes free Co(acac)2 at its own lowest spin, with 1 unpaired electron in rev-vdW-DF2, but 3 in r²SCAN+rVV10. On the face they all began from rev-vdW-DF2's spin, so one that favours another may bind it too weakly, by up to several tenths of an eV. Near or below the simulated amounts of O*, DFT's layers rebuild the face or react, so their saturation is unsure, and a real face may go on reacting."}, {"member": "CoSi₂(111)", "note": "No temperature can be given in RPBE. With shared crowding, 773 K. Any metal from the precursor by itself grows at this compound face's rates, though it would soon cover the face, so such growth may be false. The precursor's carbon has no sink in the model's main runs, so any that stays shuts the face, and limits the growth by assumption. A lack of deposition by the precursor alone, or a window's upper end, is therefore no sign that it's stable. In the other limit, if its carbon can also become graphite with no barrier, which may be too easy, the precursor alone still stops up to 650 °C in rev-vdW-DF2. Other residues, or fragments that don't reach bare C, can still shut the face, so that is no sign of stability either. Each functional takes free Co(acac)2 at its own lowest spin, with 1 unpaired electron in rev-vdW-DF2, but 3 in r²SCAN+rVV10. On the face they all began from rev-vdW-DF2's spin, so one that favours another may bind it too weakly, by up to several tenths of an eV. Near or below the simulated amounts of O*, DFT's layers rebuild the face or react, so their saturation is unsure, and a real face may go on reacting.", "rev-vdW-DF2": 748.0, "r²SCAN+rVV10": 823.0, "optB88-vdW": 798.0}]}, {"quantity": "the lowest temperature at which one dose of the precursor by itself leaves a C atom a nm² in broken ligands, in K", "methods_and_checks": ["Our own mean-field simulations of thermal ALD on one face of the film, every 25 °C from 50 to 650 °C, with rate constants from plane-wave DFT: rev-vdW-DF2's structures and vibrations, and each functional's single points. Doses are 10 Pa of the precursor for 2 s and 100 Pa of each co-reactant for 10 s. optB88-vdW is close kin to rev-vdW-DF2, and RPBE has no dispersion, which can give a molecule a false barrier to landing. The model has only the film's own surface and buries free carbon only where a quantity says so, so it can miss the decomposition that ends a real window. It assumes that by-products never return, so that an uphill cycle can run, that a dose of Si or B limits itself, and that just one layer of a compound film can react in a cycle, and mixes freely. It also assumes that H and a co-reactant's own species don't crowd the precursor's, though in DFT's layers they do. Many windows rest on that, so a note gives rev-vdW-DF2's value with shared crowding where it differs. Each cycle has its own list of steps, whose choice can change a carbon-bearing precursor's growth hundreds of times, and decide whether there is any. A full layer can jam, since a step's products need their whole size in it, which can give a false lack of growth. Growth can be very sensitive to those sizes: making one residue 7% smaller cut one cycle's a hundredfold, and giving fragments that differ only in H their own sizes, in place of one, moved some onsets by over 200 K, in several functionals alike. Growth counts as the film's where it's near its composition, the precursor doesn't go on depositing with its residues, and no one foreign solid stays favoured, with over one atom a nm² of its foreign elements on the face, through all the doses (in unlimited growth, the precursor's) of the last cycle, or of most of the last ones where they swing. One usually is after some dose, so a real film may be impure. Growth doesn't count as self-limited where a longer dose of the precursor, or of a co-reactant with Al or Zn, was found to raise the deposit steeply, to several layers. All four functionals put every checked deposition from a halide, a carbonyl or RuO4 too far uphill, by about half of its enthalpy's mean size, so a lack of growth, or etching, may be false even where they agree. This model missed our pass mark against published processes (70% of each outcome right, and temperatures within 50 K, better than guessing their median and 75% in order). So did an earlier version, whose cases guided its changes. It ran at its own doses, on flat faces, and is fitted to no case, but wasn't built blind to any. Growth counted, self-limited or not, at any temperature that the paper tried, unless one foreign solid stayed favoured. The figures are rev-vdW-DF2's. Its new cases are too few for a pass. Of 6 processes that grew the metal, it grew it in 3, but all of those are just old cases with one more dose. In 6 that grew an oxide or a nitride, it grew no metal, but nothing else either. For 7 precursors, its temperatures of decomposition were a mean 219 K from the published ones (42% of the absolute temperature; +162 K with its sign), or 120 K (23%; +40 K) if their carbon can become graphite, against 85 K for guessing their median. Many of the published ones are only upper bounds, and one is disputed. On the old cases, which are no test of the changes, it grew the metal in 19 of the 24 that did (RPBE in 4, and rev-vdW-DF2 in 2 if every adsorbate crowds every other), and wrongly in 3 of the 11 that didn't. It was off by 78 K (16%; +58 K) in 18 lowest reported temperatures of growth, against 47 K for guessing, and by 267 K (50%; +255 K) in 8 of decomposition, or 126 K (24%; +37 K) with graphite, against 86 K. Temperatures outside 50 to 650 °C count as those ends, and without graphite 9 of the 15 precursors didn't decompose below 650 °C. Most of the processes that grew the metal burn the ligands of Ru, Rh or Ir, and none confirms the model's growth from a chloride, or of a silicide or an aluminide. The model also missed our pass mark on published processes for Co, Cu, Ni, Pt, W and four nitrides, with no silicide or aluminide among them. They were listed beforehand, but the model was then changed after runs on closely related cycles, and a few weren't calculated. In rev-vdW-DF2 it grew the metal in 13 of 15 that did (7 if every adsorbate crowds every other, and 4 in RPBE), though two of those were only a Cu precursor's own decomposition. The count stayed at 13 until more of nitrogen's steps were added, which made it 14, but that came after these results had been seen, so the gain is no test. It grew the metal in just 2 of 12 more that had been set aside as poorer tests. It grew a conducting nitride in 2 of 10 that did, and only from 450 °C. Of 28 that gave an oxide, another nitride or nothing, it wrongly grew the conductor in 11 (4 with that crowding), and nothing in 14. With O₂ or O₃ as the only co-reactant, all 12 processes of Co, Cu, Ni and W really gave oxides, but it gave the metal in 7. It was off by a mean 122 K (23% of the absolute temperature; +89 K with its sign) in 11 lowest reported temperatures of growth, most of all on the nitrides, against 79 K for guessing their median. In 11 temperatures of decomposition, many only bounds and none on Cu or Ni, it was off by 264 K (51%; +264 K), or 135 K (26%; +84 K) with graphite, against 66 K. Those figures count as 650 °C the 2 that didn't grow below that, and the 7 that didn't decompose (1 with graphite)."], "members": [{"member": "CoSi(100)", "note": "None up to 923 K in RPBE. Perhaps lower in rev-vdW-DF2, r²SCAN+rVV10 and optB88-vdW. Any metal from the precursor by itself grows at this compound face's rates, though it would soon cover the face, so such growth may be false. The precursor's carbon has no sink in the model's main runs, so any that stays shuts the face, and limits the growth by assumption. A lack of deposition by the precursor alone, or a window's upper end, is therefore no sign that it's stable. In the other limit, if its carbon can also become graphite with no barrier, which may be too easy, the precursor alone still stops up to 650 °C in rev-vdW-DF2. Other residues, or fragments that don't reach bare C, can still shut the face, so that is no sign of stability either. Each functional takes free Co(acac)2 at its own lowest spin, with 1 unpaired electron in rev-vdW-DF2, but 3 in r²SCAN+rVV10. On the face they all began from rev-vdW-DF2's spin, so one that favours another may bind it too weakly, by up to several tenths of an eV.", "rev-vdW-DF2": 323.0, "r²SCAN+rVV10": 323.0, "optB88-vdW": 323.0}, {"member": "CoSi₂(110)", "note": "None up to 923 K in RPBE. Perhaps lower in rev-vdW-DF2, r²SCAN+rVV10 and optB88-vdW. The precursor's carbon has no sink in the model's main runs, so any that stays shuts the face, and limits the growth by assumption. A lack of deposition by the precursor alone, or a window's upper end, is therefore no sign that it's stable. In the other limit, if its carbon can also become graphite with no barrier, which may be too easy, the precursor alone still stops up to 650 °C in rev-vdW-DF2. Other residues, or fragments that don't reach bare C, can still shut the face, so that is no sign of stability either. Each functional takes free Co(acac)2 at its own lowest spin, with 1 unpaired electron in rev-vdW-DF2, but 3 in r²SCAN+rVV10. On the face they all began from rev-vdW-DF2's spin, so one that favours another may bind it too weakly, by up to several tenths of an eV. Near or below the simulated amounts of O*, DFT's layers rebuild the face or react, so their saturation is unsure, and a real face may go on reacting.", "rev-vdW-DF2": 323.0, "r²SCAN+rVV10": 323.0, "optB88-vdW": 323.0}, {"member": "CoSi₂(111)", "note": "None up to 923 K in RPBE. Perhaps lower in rev-vdW-DF2, r²SCAN+rVV10 and optB88-vdW. Any metal from the precursor by itself grows at this compound face's rates, though it would soon cover the face, so such growth may be false. The precursor's carbon has no sink in the model's main runs, so any that stays shuts the face, and limits the growth by assumption. A lack of deposition by the precursor alone, or a window's upper end, is therefore no sign that it's stable. In the other limit, if its carbon can also become graphite with no barrier, which may be too easy, the precursor alone still stops up to 650 °C in rev-vdW-DF2. Other residues, or fragments that don't reach bare C, can still shut the face, so that is no sign of stability either. Each functional takes free Co(acac)2 at its own lowest spin, with 1 unpaired electron in rev-vdW-DF2, but 3 in r²SCAN+rVV10. On the face they all began from rev-vdW-DF2's spin, so one that favours another may bind it too weakly, by up to several tenths of an eV. Near or below the simulated amounts of O*, DFT's layers rebuild the face or react, so their saturation is unsure, and a real face may go on reacting.", "rev-vdW-DF2": 323.0, "r²SCAN+rVV10": 323.0, "optB88-vdW": 323.0}], "agreement": {"margin": 25.0, "all methods": {"on_each_member's_sign": {"agree": 3, "disagree": 0}, "on_each_pair's_order": {"agree": 0, "disagree": 0, "too_close_to_tell": 3}}, "r²SCAN+rVV10 against rev-vdW-DF2": {"on_each_member's_sign": {"agree": 3, "disagree": 0}, "on_each_pair's_order": {"agree": 0, "disagree": 0, "too_close_to_tell": 3}, "mean_difference": 0.0, "mean_absolute_difference_as_percent_of_the_mean_size": 0.0, "mean_absolute_difference_in_changes_between_members_as_percent_of_their_mean_size": null}, "optB88-vdW against rev-vdW-DF2": {"on_each_member's_sign": {"agree": 3, "disagree": 0}, "on_each_pair's_order": {"agree": 0, "disagree": 0, "too_close_to_tell": 3}, "mean_difference": 0.0, "mean_absolute_difference_as_percent_of_the_mean_size": 0.0, "mean_absolute_difference_in_changes_between_members_as_percent_of_their_mean_size": null}}}, {"quantity": "the width of the film's window of self-limited growth up to 400 °C, in K (25 for each temperature in it)", "methods_and_checks": ["Our own mean-field simulations of thermal ALD on one face of the film, every 25 °C from 50 to 650 °C, with rate constants from plane-wave DFT: rev-vdW-DF2's structures and vibrations, and each functional's single points. Doses are 10 Pa of the precursor for 2 s and 100 Pa of each co-reactant for 10 s. optB88-vdW is close kin to rev-vdW-DF2, and RPBE has no dispersion, which can give a molecule a false barrier to landing. The model has only the film's own surface and buries free carbon only where a quantity says so, so it can miss the decomposition that ends a real window. It assumes that by-products never return, so that an uphill cycle can run, that a dose of Si or B limits itself, and that just one layer of a compound film can react in a cycle, and mixes freely. It also assumes that H and a co-reactant's own species don't crowd the precursor's, though in DFT's layers they do. Many windows rest on that, so a note gives rev-vdW-DF2's value with shared crowding where it differs. Each cycle has its own list of steps, whose choice can change a carbon-bearing precursor's growth hundreds of times, and decide whether there is any. A full layer can jam, since a step's products need their whole size in it, which can give a false lack of growth. Growth can be very sensitive to those sizes: making one residue 7% smaller cut one cycle's a hundredfold, and giving fragments that differ only in H their own sizes, in place of one, moved some onsets by over 200 K, in several functionals alike. Growth counts as the film's where it's near its composition, the precursor doesn't go on depositing with its residues, and no one foreign solid stays favoured, with over one atom a nm² of its foreign elements on the face, through all the doses (in unlimited growth, the precursor's) of the last cycle, or of most of the last ones where they swing. One usually is after some dose, so a real film may be impure. Growth doesn't count as self-limited where a longer dose of the precursor, or of a co-reactant with Al or Zn, was found to raise the deposit steeply, to several layers. All four functionals put every checked deposition from a halide, a carbonyl or RuO4 too far uphill, by about half of its enthalpy's mean size, so a lack of growth, or etching, may be false even where they agree. This model missed our pass mark against published processes (70% of each outcome right, and temperatures within 50 K, better than guessing their median and 75% in order). So did an earlier version, whose cases guided its changes. It ran at its own doses, on flat faces, and is fitted to no case, but wasn't built blind to any. Growth counted, self-limited or not, at any temperature that the paper tried, unless one foreign solid stayed favoured. The figures are rev-vdW-DF2's. Its new cases are too few for a pass. Of 6 processes that grew the metal, it grew it in 3, but all of those are just old cases with one more dose. In 6 that grew an oxide or a nitride, it grew no metal, but nothing else either. For 7 precursors, its temperatures of decomposition were a mean 219 K from the published ones (42% of the absolute temperature; +162 K with its sign), or 120 K (23%; +40 K) if their carbon can become graphite, against 85 K for guessing their median. Many of the published ones are only upper bounds, and one is disputed. On the old cases, which are no test of the changes, it grew the metal in 19 of the 24 that did (RPBE in 4, and rev-vdW-DF2 in 2 if every adsorbate crowds every other), and wrongly in 3 of the 11 that didn't. It was off by 78 K (16%; +58 K) in 18 lowest reported temperatures of growth, against 47 K for guessing, and by 267 K (50%; +255 K) in 8 of decomposition, or 126 K (24%; +37 K) with graphite, against 86 K. Temperatures outside 50 to 650 °C count as those ends, and without graphite 9 of the 15 precursors didn't decompose below 650 °C. Most of the processes that grew the metal burn the ligands of Ru, Rh or Ir, and none confirms the model's growth from a chloride, or of a silicide or an aluminide. The model also missed our pass mark on published processes for Co, Cu, Ni, Pt, W and four nitrides, with no silicide or aluminide among them. They were listed beforehand, but the model was then changed after runs on closely related cycles, and a few weren't calculated. In rev-vdW-DF2 it grew the metal in 13 of 15 that did (7 if every adsorbate crowds every other, and 4 in RPBE), though two of those were only a Cu precursor's own decomposition. The count stayed at 13 until more of nitrogen's steps were added, which made it 14, but that came after these results had been seen, so the gain is no test. It grew the metal in just 2 of 12 more that had been set aside as poorer tests. It grew a conducting nitride in 2 of 10 that did, and only from 450 °C. Of 28 that gave an oxide, another nitride or nothing, it wrongly grew the conductor in 11 (4 with that crowding), and nothing in 14. With O₂ or O₃ as the only co-reactant, all 12 processes of Co, Cu, Ni and W really gave oxides, but it gave the metal in 7. It was off by a mean 122 K (23% of the absolute temperature; +89 K with its sign) in 11 lowest reported temperatures of growth, most of all on the nitrides, against 79 K for guessing their median. In 11 temperatures of decomposition, many only bounds and none on Cu or Ni, it was off by 264 K (51%; +264 K), or 135 K (26%; +84 K) with graphite, against 66 K. Those figures count as 650 °C the 2 that didn't grow below that, and the 7 that didn't decompose (1 with graphite)."], "members": [{"member": "CoSi(100)", "note": "With shared crowding, 0 K. At 375 °C rev-vdW-DF2 favours solid SiO2 after Co(acac)2, by 0.94 eV an atom; and SiO2 after SiCl4, by 0.81 eV an atom. The model keeps such atoms on top, for another dose to remove, so a real film may be less pure, or that solid. At 425 °C in rev-vdW-DF2; 375 °C in optB88-vdW the deposit's ratio of Si to Co is over an eighth off 1, so some or all of it is another silicide or the metal, though it counts as CoSi. Any metal from the precursor by itself grows at this compound face's rates, though it would soon cover the face, so such growth may be false. The precursor's carbon has no sink in the model's main runs, so any that stays shuts the face, and limits the growth by assumption. A lack of deposition by the precursor alone, or a window's upper end, is therefore no sign that it's stable. In the other limit, if its carbon can also become graphite with no barrier, which may be too easy, the precursor alone still stops up to 650 °C in rev-vdW-DF2. Other residues, or fragments that don't reach bare C, can still shut the face, so that is no sign of stability either. Each functional takes free Co(acac)2 at its own lowest spin, with 1 unpaired electron in rev-vdW-DF2, but 3 in r²SCAN+rVV10. On the face they all began from rev-vdW-DF2's spin, so one that favours another may bind it too weakly, by up to several tenths of an eV. At 325 and 375 °C in r²SCAN+rVV10; 275 °C in optB88-vdW the cycles don't settle, but swing, and their mean is given. Such swings need the model's uniform layer, and may not be real.", "rev-vdW-DF2": 75.0, "r²SCAN+rVV10": 0.0, "optB88-vdW": 50.0, "RPBE": 0.0}, {"member": "CoSi₂(110)", "note": "The precursor's carbon has no sink in the model's main runs, so any that stays shuts the face, and limits the growth by assumption. A lack of deposition by the precursor alone, or a window's upper end, is therefore no sign that it's stable. In the other limit, if its carbon can also become graphite with no barrier, which may be too easy, the precursor alone still stops up to 650 °C in rev-vdW-DF2. Other residues, or fragments that don't reach bare C, can still shut the face, so that is no sign of stability either. Each functional takes free Co(acac)2 at its own lowest spin, with 1 unpaired electron in rev-vdW-DF2, but 3 in r²SCAN+rVV10. On the face they all began from rev-vdW-DF2's spin, so one that favours another may bind it too weakly, by up to several tenths of an eV. Near or below the simulated amounts of O*, DFT's layers rebuild the face or react, so their saturation is unsure, and a real face may go on reacting.", "rev-vdW-DF2": 0.0, "r²SCAN+rVV10": 0.0, "optB88-vdW": 0.0, "RPBE": 0.0}, {"member": "CoSi₂(111)", "note": "Any metal from the precursor by itself grows at this compound face's rates, though it would soon cover the face, so such growth may be false. The precursor's carbon has no sink in the model's main runs, so any that stays shuts the face, and limits the growth by assumption. A lack of deposition by the precursor alone, or a window's upper end, is therefore no sign that it's stable. In the other limit, if its carbon can also become graphite with no barrier, which may be too easy, the precursor alone still stops up to 650 °C in rev-vdW-DF2. Other residues, or fragments that don't reach bare C, can still shut the face, so that is no sign of stability either. Each functional takes free Co(acac)2 at its own lowest spin, with 1 unpaired electron in rev-vdW-DF2, but 3 in r²SCAN+rVV10. On the face they all began from rev-vdW-DF2's spin, so one that favours another may bind it too weakly, by up to several tenths of an eV. Near or below the simulated amounts of O*, DFT's layers rebuild the face or react, so their saturation is unsure, and a real face may go on reacting.", "rev-vdW-DF2": 0.0, "r²SCAN+rVV10": 0.0, "optB88-vdW": 0.0, "RPBE": 0.0}], "agreement": {"margin": 25.0, "all methods but RPBE": {"on_each_member's_sign": {"agree": 0, "disagree": 0, "too_close_to_tell": 3}, "on_each_pair's_order": {"agree": 0, "disagree": 0, "too_close_to_tell": 3}}, "all methods": {"on_each_member's_sign": {"agree": 0, "disagree": 0, "too_close_to_tell": 3}, "on_each_pair's_order": {"agree": 0, "disagree": 0, "too_close_to_tell": 3}}, "r²SCAN+rVV10 against rev-vdW-DF2": {"on_each_member's_sign": {"agree": 0, "disagree": 0, "too_close_to_tell": 3}, "on_each_pair's_order": {"agree": 0, "disagree": 0, "too_close_to_tell": 3}, "mean_difference": -25.0, "mean_absolute_difference_as_percent_of_the_mean_size": null, "mean_absolute_difference_in_changes_between_members_as_percent_of_their_mean_size": 100.0}, "optB88-vdW against rev-vdW-DF2": {"on_each_member's_sign": {"agree": 1, "disagree": 0, "too_close_to_tell": 2}, "on_each_pair's_order": {"agree": 2, "disagree": 0, "too_close_to_tell": 1}, "mean_difference": -8.33, "mean_absolute_difference_as_percent_of_the_mean_size": null, "mean_absolute_difference_in_changes_between_members_as_percent_of_their_mean_size": 33.3}, "RPBE against rev-vdW-DF2": {"on_each_member's_sign": {"agree": 0, "disagree": 0, "too_close_to_tell": 3}, "on_each_pair's_order": {"agree": 0, "disagree": 0, "too_close_to_tell": 3}, "mean_difference": -25.0, "mean_absolute_difference_as_percent_of_the_mean_size": null, "mean_absolute_difference_in_changes_between_members_as_percent_of_their_mean_size": 100.0}}}]}